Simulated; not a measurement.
{"formula": "CaNb10O18", "space_group": "Pc", "property": "effective masses", "method": {"name": "r²SCAN without spin–orbit coupling or phonons, as the bare bands' conductivity masses, averaged over each edge's carriers at 300 K", "program": "The DFT code and BoltzTraP2 26.3.1"}, "notes": ["A carrier's mass is the harmonic mean over directions.", "The distance to the next band is the least at one k-point, among the states within 0.1 eV of the edge.", "Coordinates of k are in the reciprocal axes of the conventional cell."], "caution": "Some of these results are doubtful; see the notes after them.", "values": {"electron_mass_mₑ": 1.2, "electron_masses_by_direction_mₑ": {"at 16° from the normal to the ab plane": 0.82, "at 16° from a": 1.6, "along b": 1.6}, "electron_density_of_states_mass_mₑ": 1.2, "effective_density_of_conduction_states_at_300_K_per_cm3": 3.2e+19, "conduction_bottom_at": "Γ", "distance_to_the_next_conduction_band_eV": 0.38, "hole_mass_mₑ": 2.5, "hole_masses_by_direction_mₑ": {"at 6° from [101]": 1.5, "at 11° from [10−1]": 3.6, "along b": 3.9}, "hole_density_of_states_mass_mₑ": 2.3, "effective_density_of_valence_states_at_300_K_per_cm3": 8.9e+19, "valence_top_at": "zone-boundary point k = (0.5, 0, 0)", "distance_to_the_next_valence_band_eV": 0.07}, "structure": {"cell": {"a": 7.862, "b": 9.215, "c": 10.378, "beta": 110.84}, "sites": [["Ca", "2a", 0, 0.2236, 0], ["Nb", "2a", 0.0108, 0.3665, 0.3055], ["Nb", "2a", 0.0145, 0.137, 0.6392], ["Nb", "2a", 0.1939, 0.3833, 0.5919], ["Nb", "2a", 0.2072, 0.1233, 0.4522], ["Nb", "2a", 0.4159, 0.1365, 0.2388], ["Nb", "2a", 0.4181, 0.3736, 0.9114], ["Nb", "2a", 0.6003, 0.126, 0.0293], ["Nb", "2a", 0.6131, 0.3648, 0.7019], ["Nb", "2a", 0.8174, 0.3788, 0.4898], ["Nb", "2a", 0.8314, 0.1183, 0.3498], ["O", "2a", 0.005, 0.4747, 0.1135], ["O", "2a", 0.0192, 0.0248, 0.83], ["O", "2a", 0.2058, 0.2355, 0.2721], ["O", "2a", 0.2068, 0.0095, 0.1147], ["O", "2a", 0.2093, 0.4965, 0.9298], ["O", "2a", 0.2182, 0.263, 0.7725], ["O", "2a", 0.3907, 0.2482, 0.0706], ["O", "2a", 0.4119, 0.2521, 0.5788], ["O", "2a", 0.4284, 0.0048, 0.4029], ["O", "2a", 0.4279, 0.4881, 0.7431], ["O", "2a", 0.5974, 0.4964, 0.54], ["O", "2a", 0.5979, 0.01, 0.2001], ["O", "2a", 0.6129, 0.2484, 0.3635], ["O", "2a", 0.6347, 0.2553, 0.8739], ["O", "2a", 0.8125, 0.2339, 0.1674], ["O", "2a", 0.8123, 0.4949, 0.8238], ["O", "2a", 0.8132, 0.2607, 0.6654], ["O", "2a", 0.8215, 0.0091, 0.0113]], "relaxed_in": "r²SCAN", "starting_structure": "a guess, made by putting other elements into another crystal's structure, and relaxing or resizing it with learned potentials"}, "ground_state": {"method": "r²SCAN", "program": "dft", "energy_above_hull_meV_per_atom": 1, "magnetic_order": "none"}, "notes_on_the_results": {"notes": ["The gap of these bands, 0.37 eV, is well under HSE06's with spin–orbit coupling, 0.90, so their edges may be other states than the real ones, or have other shapes.", "The remaining notes are on the crystal's structure and ground state.", "The crystal's relaxation began in space group P1 with 58 atoms in the primitive cell, and ended within 0.03 Å of the higher symmetry of space group Pc.", "In r²SCAN, a gap as narrow as this crystal's is often half the real one, or less."], "on_the_method": {"known_error": "These bands' gap is far from HSE06's, which our tests don't cover, and a light band's mass can then be off by a factor of two or more."}}, "run_times": {"this_property": ["r²SCAN single point with band energies, 5 runs (58 atoms, 36 k-points): from 71 s (bands at 26 k-points) to 12 min (bands at 320 k-points) on 16 vCPUs (Intel Xeon), summing to 32 min.", "BoltzTraP2, band interpolation and Boltzmann transport (58 atoms, 8 bands, 432 irreducible k-points): 3 s on 4 vCPUs (Intel Xeon).", "Together these used 8.4 vCPU-hours."]}}